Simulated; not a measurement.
{"series": "Adsorption of the chlorosilanes on hydroxylated anatase TiO₂(001), with 4.7 terminal OH per nm²", "what_changes": "the number of Cl", "about": "These values are gathered from the members' own records, and the series may have further members that aren't given here. A pair of members is compared in the methods that have both. The methods disagree on it if two put it in opposite orders, each by more than any stated margin, and it's otherwise too close to tell if one is within that margin. Signs are counted likewise. A percentage is null where the mean size is within the margin. Agreement between methods doesn't show that they're right.", "quantities": [{"quantity": "adsorption energy, in eV", "methods_and_checks": ["Plane-wave PAW DFT, with one adsorbate in a periodic slab's cell. A learned potential proposed the poses, r²SCAN+rVV10 relaxed the best, and the other functionals took its lowest structure, which they relaxed again on metals and left as it was elsewhere, so another form may be lower in them. Each value is for the lowest structure found in which the adsorbate stays whole, counted from the clean slab and the free adsorbate, and is negative for binding. A member that reacted in every start, or in effect in its lowest structure, is missing. Reactions weren't searched for and no barrier was calculated, so a member with no remark on a lower product may be only metastable too. Members can also differ in their cell, as each one's coverage shows, and unlike surfaces in their slab's thickness and in how fully they're ended."], "members": [{"member": "SiH4", "note": "0.8 per nm²; no bond to the surface; its class is unchecked against measurements", "r²SCAN+rVV10": -0.26, "rev-vdW-DF2": -0.22, "RPBE-D3": -0.32, "HSE06-D3": -0.35, "ωB97M-V": -0.29}, {"member": "SiH3Cl", "note": "0.8 per nm²; Cl bonded to the surface's Ti at 2.42 Å, with 1 Si–Cl bond much stretched; its class is unchecked against measurements; its own record has a doubt", "r²SCAN+rVV10": -0.72, "rev-vdW-DF2": -0.44, "RPBE-D3": -0.24, "HSE06-D3": -0.76, "ωB97M-V": -0.71}, {"member": "SiH2Cl2", "note": "0.8 per nm²; Cl bonded to the surface's Ti at 2.43 Å, hydrogen-bonded, with 1 Si–Cl bond much stretched; its class is unchecked against measurements; its own record has a doubt", "r²SCAN+rVV10": -0.82, "rev-vdW-DF2": -0.52, "RPBE-D3": -0.35, "HSE06-D3": -0.89, "ωB97M-V": -0.82}, {"member": "SiHCl3", "note": "0.8 per nm²; Si bonded to the surface's O at 1.65 Å, hydrogen-bonded; its class is unchecked against measurements; its own record has a doubt", "r²SCAN+rVV10": -0.86, "rev-vdW-DF2": -0.55, "RPBE-D3": -0.3, "HSE06-D3": -0.92, "ωB97M-V": -0.86}, {"member": "SiCl4", "note": "0.8 per nm²; Cl bonded to the surface's Ti at 2.48 Å, hydrogen-bonded; its class is unchecked against measurements", "r²SCAN+rVV10": -0.75, "rev-vdW-DF2": -0.45, "RPBE-D3": -0.19, "HSE06-D3": -0.85, "ωB97M-V": -0.77}], "agreement": {"margin": 0.05, "all methods": {"on_each_member's_sign": {"agree": 5, "disagree": 0}, "on_each_pair's_order": {"agree": 3, "disagree": 2, "too_close_to_tell": 5}}, "rev-vdW-DF2 against r²SCAN+rVV10": {"on_each_member's_sign": {"agree": 5, "disagree": 0}, "on_each_pair's_order": {"agree": 8, "disagree": 0, "too_close_to_tell": 2}, "mean_difference": 0.246, "mean_absolute_difference_as_percent_of_the_mean_size": 36.1, "mean_absolute_difference_in_changes_between_members_as_percent_of_their_mean_size": 43.1}, "RPBE-D3 against r²SCAN+rVV10": {"on_each_member's_sign": {"agree": 5, "disagree": 0}, "on_each_pair's_order": {"agree": 4, "disagree": 2, "too_close_to_tell": 4}, "mean_difference": 0.402, "mean_absolute_difference_as_percent_of_the_mean_size": 62.5, "mean_absolute_difference_in_changes_between_members_as_percent_of_their_mean_size": 102.3}, "HSE06-D3 against r²SCAN+rVV10": {"on_each_member's_sign": {"agree": 5, "disagree": 0}, "on_each_pair's_order": {"agree": 7, "disagree": 0, "too_close_to_tell": 3}, "mean_difference": -0.072, "mean_absolute_difference_as_percent_of_the_mean_size": 10.6, "mean_absolute_difference_in_changes_between_members_as_percent_of_their_mean_size": 11.5}, "ωB97M-V against r²SCAN+rVV10": {"on_each_member's_sign": {"agree": 5, "disagree": 0}, "on_each_pair's_order": {"agree": 7, "disagree": 0, "too_close_to_tell": 3}, "mean_difference": -0.008, "mean_absolute_difference_as_percent_of_the_mean_size": 1.8, "mean_absolute_difference_in_changes_between_members_as_percent_of_their_mean_size": 7.7}}}]}